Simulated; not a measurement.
{"formula": "SrVF7", "space_group": "P2_1/m", "property": "effective masses", "method": {"name": "r²SCAN without spin–orbit coupling or phonons, as the bare bands' conductivity masses, averaged over each edge's carriers at 300 K", "program": "The DFT code and BoltzTraP2 26.3.1"}, "notes": ["A carrier's mass is the harmonic mean over directions.", "The distance to the next band is the least at one k-point, among the states within 0.1 eV of the edge.", "A density-of-states mass gives the effective density of states at 300 K, and can lie under the conductivity mass where a band isn't parabolic.", "Values are capped at 50 mₑ. A heavier mass is only rough, and the interpolation's noise can make it far too light.", "Coordinates of k are in the reciprocal axes of the conventional cell.", "The remaining notes are on the crystal's structure and ground state.", "The gap of a halide in r²SCAN is typically 25 to 35% too narrow, by our tests."], "caution": "Some of these results are doubtful; see the notes after them.", "values": {"electron_mass_mₑ": 35, "electron_masses_by_direction_mₑ": {"along c": 19, "along b": 42, "normal to the bc plane": "over 50"}, "electron_density_of_states_mass_mₑ": 26, "effective_density_of_conduction_states_at_300_K_per_cm3": 3.4e+21, "conduction_bottom_at": "zone-boundary point k = (0, 0, 0.5)", "distance_to_the_next_conduction_band_eV": 0.0, "hole_mass_mₑ": 6.0, "hole_masses_by_direction_mₑ": {"along b": 3.4, "at 19° from [10−1]": 8.5, "along [101]": 12}, "hole_density_of_states_mass_mₑ": 5.7, "effective_density_of_valence_states_at_300_K_per_cm3": 3.4e+20, "valence_top_at": "Γ", "distance_to_the_next_valence_band_eV": 0.06}, "structure": {"cell": {"a": 4.751, "b": 7.094, "c": 6.562, "beta": 94.73}, "sites": [["Sr", "2e", 0.0328, 0.25, 0.3232], ["V", "2e", 0.458, 0.25, 0.7851], ["F", "2e", 0.1748, 0.25, 0.9499], ["F", "2e", 0.5633, 0.25, 0.51], ["F", "2e", 0.6407, 0.25, 0.0483], ["F", "4f", 0.1886, 0.0777, 0.6483], ["F", "4f", 0.3367, 0.5409, 0.2143]], "relaxed_in": "r²SCAN", "starting_structure": "a guess, made by putting other elements into another crystal's structure, and relaxing or resizing it with learned potentials"}, "ground_state": {"method": "r²SCAN", "program": "dft", "energy_above_hull_meV_per_atom": 60, "magnetic_order": "none"}, "notes_on_the_results": {"notes": ["Electrons, whose edge lies at the zone-boundary point k = (0, 0, 0.5): 18.6 mₑ along c, 41.6 along b and 140 normal to the bc plane, with a harmonic mean of 35.4. Their density-of-states mass, with all bands and valleys, is 26.2 mₑ. At the edge's own wavevector, the next band lies 0.07 eV higher. Among the states within 0.1 eV of the edge, that vertical distance falls to zero."], "on_the_method": {"known_error": "We have no test on bands as narrow as its electrons' and holes', whose masses depend strongly on the functional, and whose real carriers often hop as small polarons."}}, "run_times": {"this_property": ["r²SCAN single point with band energies, 4 runs (18 atoms, 40 k-points): from 7 s (bands at 78 k-points) to 28 s (bands at 320 k-points) on 16 vCPUs (Intel Xeon), summing to 68 s.", "BoltzTraP2, band interpolation and Boltzmann transport (18 atoms, 10 bands, 325 irreducible k-points): 5 s on 4 vCPUs (AMD EPYC).", "Together these used 18 vCPU-minutes."]}}